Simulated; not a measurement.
{"property": "local vibrational modes of a defect", "host": "zinc-blende GaAs", "formula": "GaAs", "defect": "C on a site of As paired with Ga on a site of As", "symbol": "C_As–Ga_As", "charge": "-1", "space_group_of_the_host": "F-43m", "series": ["Local modes of C on a site of As paired with another defect, in zinc-blende GaAs", "Local modes of C_As–Ga_As in zinc-blende GaAs, by charge", "Local modes of C_As–Ga_As(-1) across hosts"], "method": "Every value is calculated by DFT, and not measured, in the plane-wave PAW program VASP 6.6.1, and is in the meta-GGA r²SCAN unless it's under another method's name. The cell has 64 sites, on the lattice of r²SCAN in our DFT code, with a shifted 2×2×2 k-mesh, a cutoff of 500 eV and the PAW files As_GW, C_GW_new and Ga_d_GW. Its charge has a uniform background, and its forces no correction for that. Each run began with a rough one in PBEsol, from neutral atoms, whose mismatch in charge can set off a BRMIX warning there. The form and spin that it starts from were the lowest at this charge in HSE06, in a search of many sites, shapes and spins in our DFT code, on an earlier build, in which this charge is stable for some Fermi levels. That leaves out states whose carrier spreads into the host's bands. Such a search misses a lower form in about 4% of cases. r²SCAN relaxed that start, and moved the light atom (C#1) by ±0.02 Å along three axes. The other force constants began as the perfect supercell's in r²SCAN, with guessed springs for new bonds. Those that a local mode needs were then calculated, by further moves along it, until at least 95% of it lay along calculated moves. That analysis is by our own code. To compare methods, the GGAs PBEsol and RPBE were each set to relax the defect in that cell, and to move it there along the highest of those modes, up to three (only the highest of a degenerate set), allowing for a small change in their shape. All keep that one lattice. Each method's own would change its values. There is no dispersion term, spin–orbit coupling, temperature or zero-point expansion of the lattice.", "lab_check": "For modes of heavier atoms, r²SCAN passed a check against 45 measured lines in semiconductors, with none in an oxide. It found no mode for one. Its harmonic values of the rest were 2.0% off on average and 9% at worst, and its changes between defects in one host were 8% off, with the right sign in 269 of the 270 that were over 3%. HSE06 was about 2% off, and PBEsol and RPBE 3 to 4% too low. Over both H and heavier atoms, 45 isotope shifts were 4.6% off. Most of the measured lines were read in abstracts, reviews and tables, and no mode in a gap of the host's bands was among them.", "known_error": "No larger cell was tried in this host. In silicon, a cell of this size with this k-mesh mostly gave wavenumbers up to 3% lower than one of 216 sites, and another structure for H beside Pt or Ag. Harder PAW files at 950 eV changed 115 defects' modes by 0.5% on average and 7% at most. Moving every atom changed three defects' by at most 0.2%. A mode near a band's edge can count as local in one cell and not in another, and one can be missed if it's weakly localised, above all in a gap, or if it lies mostly on a displaced neighbour. Under 1,000 cm⁻¹ HSE06's values, which come from its forces, are now and then rough. ", "definitions": "A local mode here lies outside the perfect crystal's phonon bands (over 1% above their top, or in a gap and 2.5% clear of them), and has at least 30% of its kinetic energy on the light atoms and their neighbours. The defect's other atoms may have modes of their own, which are given apart, and only where they were calculated and lie over 2% above the bands. The point group is that of the atoms within about 3 Å of the defect, to 0.05 Å. Modes that it makes degenerate are given as one, at their mean, since the cell's shape and its k-points can split them, and can lower the point group too. Wavenumbers are harmonic unless they're called anharmonic, and are for each element's commonest isotope. Whether a mode shows in infrared absorption or Raman scattering isn't calculated. A light atom's force constants and own wavenumbers are with every other atom held, along its three principal axes, and aren't lines of a spectrum. Its quartiles are those of the wavenumbers among which its kinetic energy along that axis is shared once all atoms move. Inside the host's bands these are rough, since they rest mostly on the perfect crystal's force constants, and are no sharp lines. A small v is a vacancy.", "notes": ["In the search r²SCAN preferred a somewhat different structure, so in r²SCAN this one may be metastable.", "In r²SCAN an empty level lies only 0.16 eV above a filled one of the same spin, which can soften its modes too much.", "In a cell of 64 sites with one k-point the highest compared wavenumber moved by -7%, so the methods aren't compared there, and HSE06 wasn't run.", "Its values may then still depend on the cell's size and the k-points."], "structure_in_r²SCAN": {"shape": "One C lies on a 4-fold site of As, with 4 Ga at 2.02 to 2.06 Å. One Ga lies on a 4-fold site of As, with 4 Ga at 2.45 to 2.53 Å. Those two atoms are 4.01 Å apart.", "point_group": "Cs", "atoms_Å": {"C#1": "0.000 0.000 0.000", "Ga#2": "1.197 -1.097 1.198", "Ga#3": "-1.158 -1.217 -1.158", "Ga#4": "1.223 1.173 -1.163", "Ga#5": "-1.163 1.173 1.223", "Ga#6": "2.835 -0.068 2.834"}, "largest_force_left_eV/Å": 0.006}, "electrons_in_r²SCAN": {"net_spin_μB": 0, "least_gap_within_one_spin_at_the_k_point_eV": 0.16, "energies_of_other_net_spins_above_it_unrelaxed_eV": {"2 μB": 0.14}}, "top_of_the_host's_phonon_bands_in_r²SCAN": "285 cm⁻¹, from the force constants of a perfect cell of 216 sites. Those lack the long-range field of the longest longitudinal optical waves, which may lie higher, or in a gap. Without that field a gap among the optical bands can also close, and a mode in it then isn't listed.", "local_modes": [{"r²SCAN_wavenumber_cm⁻¹": 587, "degeneracy": 1, "lies": "106% above the host's phonon bands", "shares_of_its_kinetic_energy": {"C#1": 0.93, "Ga#2": 0.04}, "moves_for_a_longest_of_1": {"C#1": "-0.70 0.13 -0.70", "Ga#2": "0.05 -0.05 0.05", "Ga#3": "0.04 0.03 0.04"}, "changes_of_bonds_with_those_moves": {"C#1–Ga#2": 0.99, "C#1–Ga#3": -0.78}, "direction_of_C#1's_move": "7° from a ⟨110⟩ direction", "isotopes_in_r²SCAN": [{"change": "¹³C in place of ¹²C at C#1", "wavenumber_cm⁻¹": 566, "shift_cm⁻¹": -21.5}], "by_method_cm⁻¹": {"r²SCAN": 587, "PBEsol": 576, "RPBE": 585}, "methods'_range_as_%_of_their_mean": 1.9}, {"r²SCAN_wavenumber_cm⁻¹": 564, "degeneracy": 1, "lies": "98% above the host's phonon bands", "shares_of_its_kinetic_energy": {"C#1": 0.93, "Ga#3": 0.02}, "moves_for_a_longest_of_1": {"C#1": "0.09 0.99 0.10", "Ga#3": "-0.03 -0.05 -0.03", "Ga#4": "-0.02 -0.04 0.02", "Ga#5": "0.02 -0.04 -0.03"}, "changes_of_bonds_with_those_moves": {"C#1–Ga#2": 0.47, "C#1–Ga#3": 0.76, "C#1–Ga#5": -0.62, "C#1–Ga#4": -0.61}, "direction_of_C#1's_move": "7° from a ⟨100⟩ direction", "isotopes_in_r²SCAN": [{"change": "¹³C in place of ¹²C at C#1", "wavenumber_cm⁻¹": 543, "shift_cm⁻¹": -20.7}], "by_method_cm⁻¹": {"r²SCAN": 564, "PBEsol": 555, "RPBE": 563}, "methods'_range_as_%_of_their_mean": 1.6}, {"r²SCAN_wavenumber_cm⁻¹": 557, "degeneracy": 1, "lies": "95% above the host's phonon bands", "shares_of_its_kinetic_energy": {"C#1": 0.94, "Ga#4": 0.03, "Ga#5": 0.03}, "moves_for_a_longest_of_1": {"C#1": "-0.71 -0.01 0.70", "Ga#4": "0.05 0.03 -0.05", "Ga#5": "0.05 -0.03 -0.05"}, "changes_of_bonds_with_those_moves": {"C#1–Ga#5": -0.89, "C#1–Ga#4": 0.9}, "direction_of_C#1's_move": "0° from a ⟨110⟩ direction", "isotopes_in_r²SCAN": [{"change": "¹³C in place of ¹²C at C#1", "wavenumber_cm⁻¹": 537, "shift_cm⁻¹": -20.5}], "by_method_cm⁻¹": {"r²SCAN": 557, "PBEsol": 547, "RPBE": 556}, "methods'_range_as_%_of_their_mean": 1.8}], "light_atoms_in_r²SCAN": [{"atom": "C#1", "neighbours_Å": {"Ga#2": 2.018, "Ga#3": 2.04, "Ga#5": 2.055, "Ga#4": 2.055}, "principal_axes": [{"axis": "-0.70 0.12 -0.71", "force_constant_eV/Å²": 14.3, "own_wavenumber_cm⁻¹": 568, "quartiles_cm⁻¹": [590, 590, 590]}, {"axis": "0.08 0.99 0.09", "force_constant_eV/Å²": 13.2, "own_wavenumber_cm⁻¹": 546, "quartiles_cm⁻¹": [560, 560, 560]}, {"axis": "0.71 0.01 -0.70", "force_constant_eV/Å²": 12.9, "own_wavenumber_cm⁻¹": 541, "quartiles_cm⁻¹": [560, 560, 560]}]}], "bonds_by_method_Å": {"mean from C#1 to Ga#2, Ga#3, Ga#5 and Ga#4": {"r²SCAN": 2.042, "PBEsol": 2.034, "RPBE": 2.037}}, "host_crystal": {"primitive_cell_Å": ["2.8340 -2.8341 0.0000", "-2.8340 0.0000 -2.8340", "2.8340 2.8341 0.0000"], "supercell_matrices": {"64 sites": [[2, 4, 2], [2, 0, 2], [2, 0, -2]]}}, "run_times": ["r²SCAN relaxation, force constants and local modes, in VASP, in the small cell, on a 2×2×2 k-mesh (64 atoms): 2,995 s on 32 vCPUs (AMD EPYC).", "r²SCAN relaxation and displacements, in VASP, in the small cell (64 atoms): 1,650 s on 16 vCPUs (AMD EPYC).", "PBEsol relaxation and displacements, in VASP, in the small cell, on a 2×2×2 k-mesh (64 atoms): 1,000 s on 32 vCPUs (AMD EPYC).", "RPBE relaxation and displacements, in VASP, in the small cell, on a 2×2×2 k-mesh (64 atoms): 1,457 s on 32 vCPUs (Intel Xeon).", "r²SCAN single point at another spin, in VASP, in the small cell, on a 2×2×2 k-mesh (64 atoms): 405 s on 32 vCPUs (AMD EPYC)."]}